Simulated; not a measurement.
{"formula": "KPdCmO3", "space_group": "C2/m", "property": "altermagnetism and spin splitting", "method": {"name": "r²SCAN", "program": "dft", "known_error": "Its classing of a given order agreed with a second analysis for all 137 antiferromagnets in our tests, so it is as sure as the calculated order and structure."}, "notes": ["These values belong to the calculated collinear order, which may well not be the real one, and another order would have others.", "The values leave out spin–orbit coupling.", "The remaining notes are on the crystal's structure and ground state.", "Nearly all the compounds of Cm from which the hull is built are copies of like elements' compounds, so a missing competing phase is likelier than usual.", "With spin–orbit coupling a gap in r²SCAN is usually too narrow, so it needn't be nearer the real one than the gap without.", "r²SCAN can choose the wrong magnetic order, or give one to a crystal that really has none."], "values": {"is_altermagnet": false, "largest_spin_moment_within_a_sphere_μB": 6.35}, "structure": {"cell": {"a": 13.19, "b": 3.94, "c": 7.379, "beta": 104.9}, "sites": [["K", "4i", 0.1433, 0, 0.0648], ["Pd", "4i", 0.4932, 0, 0.7263], ["Cm", "4i", 0.1498, 0, 0.5793], ["O", "4i", 0.0066, 0, 0.3073], ["O", "4i", 0.3312, 0, 0.6351], ["O", "4i", 0.3477, 0, 0.2228]], "relaxed_in": "r²SCAN", "starting_structure": "a guess, made by putting other elements into another crystal's structure, with its cell estimated from like compounds, by learned potentials and a fit to DFT's volumes"}, "ground_state": {"method": "r²SCAN", "program": "dft", "energy_above_hull_meV_per_atom": 0, "magnetic_order": "antiferromagnetic"}, "notes_on_the_results": {"notes": ["In the calculated order, spins are opposed in all of the Cm–Cm pairs at 3.72 Å and in all at 3.82 Å. The real crystal's pattern can be another.", "It isn't an altermagnet, since an inversion takes one spin's atoms to the other's, which makes the two spins' bands the same at every k-point. None of the orders that were searched is one.", "The remaining notes are on the crystal's structure and ground state.", "At its size, the gap in r²SCAN is typically 20 to 40% too narrow, by our tests, and can be under half the real one."]}}